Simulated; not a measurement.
{"series": "Ideal strengths of D5₁₃ Ni2Al3", "what_changes": "the load", "about": "These values are gathered from the members' own records, and the series may have further members that aren't given here. A pair of members is compared in the methods that have both. The methods disagree on it if two put it in opposite orders, each by more than any stated margin, and it's otherwise too close to tell if one is within that margin. Signs are counted likewise. A percentage is null where the mean size is within the margin. Agreement between methods doesn't show that they're right.", "quantities": [{"quantity": "the peak stress, in GPa", "methods_and_checks": [{"for": ["tension along [0 0 0 1]", "tension along [1 0 -1 0]", "tension along [2 -1 -1 0]"], "about": "The ideal strength is the first peak of the true stress against the engineering strain, along a path that keeps the cell's periodicity and the symmetry that the load leaves. It is an upper bound for a crystal with no defects, and real ones usually fail far below it. Each functional followed its own path in VASP 6.6.1 (a patched build). On the cases calculated so far, the main method missed its check against published measurements, most of them taken from abstracts or at second hand: the limit in tension should be at least the strength of the best whiskers, nanowires and sheets, and was 2.4 times that at the median of 31 axes. But it was over 10% below in 5, mostly fcc metals along [1 1 0], whose measurements are themselves doubtful. Over all, the order was right in 84% of the pairs whose measurements differ by over 30%."}, {"for": ["shear on (0 0 0 1) along [-1 2 -1 0]", "shear on (1 0 -1 1) along [-1 2 -1 0]", "shear on (1 1 -2 0) along [0 0 0 1]"], "about": "The ideal strength is the first peak of the true stress against the engineering strain, along a path that keeps the cell's periodicity and the symmetry that the load leaves. It is an upper bound for a crystal with no defects, and real ones usually fail far below it. Each functional followed its own path in VASP 6.6.1 (a patched build). On the cases calculated so far, the main method missed its check against published measurements, most of them taken from abstracts or at second hand: a crystal's lowest limit in shear differed from the stress at an indenter's first pop-in by 38% (1.9 GPa) at the median of 22 crystals, and was the higher in 12, and the order was right in 83% of the pairs whose measurements differ by over 30%."}], "members": [{"member": "tension along [0 0 0 1]", "r2SCAN": 24.5, "PBEsol": 22.7, "RPBE": 20.2}, {"member": "tension along [1 0 -1 0]", "r2SCAN": 20.5, "PBEsol": 18.5, "RPBE": 16.6}, {"member": "tension along [2 -1 -1 0]", "note": "In r²SCAN the path becomes unstable at about 15.6% strain and 25.0 GPa, which is 91% of its highest stress, by a soft phonon at q = (0, 0.5, 0). Beyond that the crystal would leave this path. It may fail there, or turn into a less symmetric form that carries more, which wasn't followed.", "r2SCAN": 27.4, "PBEsol": 25.8, "RPBE": 22.3}, {"member": "shear on (0 0 0 1) along [-1 2 -1 0]", "r2SCAN": 15.6, "PBEsol": 14.3, "RPBE": 12.5}, {"member": "shear on (1 0 -1 1) along [-1 2 -1 0]", "r2SCAN": 17.8, "PBEsol": 15.9, "RPBE": 14.2}, {"member": "shear on (1 1 -2 0) along [0 0 0 1]", "r2SCAN": 14.4, "PBEsol": 13.3, "RPBE": 11.6}], "agreement": {"margin": 0.2, "all methods": {"on_each_member's_sign": {"agree": 6, "disagree": 0}, "on_each_pair's_order": {"agree": 15, "disagree": 0}}, "PBEsol against r2SCAN": {"on_each_member's_sign": {"agree": 6, "disagree": 0}, "on_each_pair's_order": {"agree": 15, "disagree": 0}, "mean_difference": -1.62, "mean_absolute_difference_as_percent_of_the_mean_size": 8.1, "mean_absolute_difference_in_changes_between_members_as_percent_of_their_mean_size": 6.9}, "RPBE against r2SCAN": {"on_each_member's_sign": {"agree": 6, "disagree": 0}, "on_each_pair's_order": {"agree": 15, "disagree": 0}, "mean_difference": -3.8, "mean_absolute_difference_as_percent_of_the_mean_size": 19.0, "mean_absolute_difference_in_changes_between_members_as_percent_of_their_mean_size": 16.3}}}, {"quantity": "the strain at the peak, in per cent", "methods_and_checks": [{"for": ["tension along [0 0 0 1]", "tension along [1 0 -1 0]", "tension along [2 -1 -1 0]"], "about": "The ideal strength is the first peak of the true stress against the engineering strain, along a path that keeps the cell's periodicity and the symmetry that the load leaves. It is an upper bound for a crystal with no defects, and real ones usually fail far below it. Each functional followed its own path in VASP 6.6.1 (a patched build). On the cases calculated so far, the main method missed its check against published measurements, most of them taken from abstracts or at second hand: the limit in tension should be at least the strength of the best whiskers, nanowires and sheets, and was 2.4 times that at the median of 31 axes. But it was over 10% below in 5, mostly fcc metals along [1 1 0], whose measurements are themselves doubtful. Over all, the order was right in 84% of the pairs whose measurements differ by over 30%."}, {"for": ["shear on (0 0 0 1) along [-1 2 -1 0]", "shear on (1 0 -1 1) along [-1 2 -1 0]", "shear on (1 1 -2 0) along [0 0 0 1]"], "about": "The ideal strength is the first peak of the true stress against the engineering strain, along a path that keeps the cell's periodicity and the symmetry that the load leaves. It is an upper bound for a crystal with no defects, and real ones usually fail far below it. Each functional followed its own path in VASP 6.6.1 (a patched build). On the cases calculated so far, the main method missed its check against published measurements, most of them taken from abstracts or at second hand: a crystal's lowest limit in shear differed from the stress at an indenter's first pop-in by 38% (1.9 GPa) at the median of 22 crystals, and was the higher in 12, and the order was right in 83% of the pairs whose measurements differ by over 30%."}], "members": [{"member": "tension along [0 0 0 1]", "r2SCAN": 22.5, "PBEsol": 20.0, "RPBE": 20.0}, {"member": "tension along [1 0 -1 0]", "r2SCAN": 17.5, "PBEsol": 17.5, "RPBE": 17.5}, {"member": "tension along [2 -1 -1 0]", "note": "In r²SCAN the path becomes unstable at about 15.6% strain and 25.0 GPa, which is 91% of its highest stress, by a soft phonon at q = (0, 0.5, 0). Beyond that the crystal would leave this path. It may fail there, or turn into a less symmetric form that carries more, which wasn't followed.", "r2SCAN": 22.5, "PBEsol": 22.5, "RPBE": 22.5}, {"member": "shear on (0 0 0 1) along [-1 2 -1 0]", "r2SCAN": 19.2, "PBEsol": 18.6, "RPBE": 18.4}, {"member": "shear on (1 0 -1 1) along [-1 2 -1 0]", "r2SCAN": 28.0, "PBEsol": 26.4, "RPBE": 26.2}, {"member": "shear on (1 1 -2 0) along [0 0 0 1]", "r2SCAN": 19.2, "PBEsol": 19.3, "RPBE": 19.2}], "agreement": {"margin": 2.0, "all methods": {"on_each_member's_sign": {"agree": 6, "disagree": 0}, "on_each_pair's_order": {"agree": 9, "disagree": 0, "too_close_to_tell": 6}}, "PBEsol against r2SCAN": {"on_each_member's_sign": {"agree": 6, "disagree": 0}, "on_each_pair's_order": {"agree": 9, "disagree": 0, "too_close_to_tell": 6}, "mean_difference": -0.767, "mean_absolute_difference_as_percent_of_the_mean_size": 3.7, "mean_absolute_difference_in_changes_between_members_as_percent_of_their_mean_size": 28.0}, "RPBE against r2SCAN": {"on_each_member's_sign": {"agree": 6, "disagree": 0}, "on_each_pair's_order": {"agree": 9, "disagree": 0, "too_close_to_tell": 6}, "mean_difference": -0.85, "mean_absolute_difference_as_percent_of_the_mean_size": 4.0, "mean_absolute_difference_in_changes_between_members_as_percent_of_their_mean_size": 28.5}}}]}